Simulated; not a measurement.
{"series": "Single impacts of Ar at 50 eV on β-Si₃N₄(0001) with 6.0 NH₂ and 6.0 NH per nm², after 6.0 exchanges per nm² of NH₂ for Cl, along the normal", "what_changes": "the aim", "about": "These values are gathered from the members' own records, and the series may have further members that aren't given here. A pair of members is compared in the methods that have both. The methods disagree on it if two put it in opposite orders, each by more than any stated margin, and it's otherwise too close to tell if one is within that margin. Signs are counted likewise. A percentage is null where the mean size is within the margin. Agreement between methods doesn't show that they're right.", "quantities": [{"quantity": "the share of its energy that the projectile takes away, in %", "methods_and_checks": ["Each value is from one trajectory of a neutral atom into a slab at rest, by Born–Oppenheimer dynamics in VASP in the functional that is named. It hasn't been checked against measurements. The periodic cells are small, which can change what leaves and the damage. Such cells were tested against much larger ones with Ar, on a learned potential. Where either cell lost an atom off its top, both lost as many in about 70%. The counts of broken bonds differed by 28% of their mean. Bonds are judged by distance."], "members": [{"member": "a point 0.1 Å from the highest Si atom", "note": "In r²SCAN: The Ar is reflected, and keeps 3.05 eV (6.1% of its energy). Knocked off the top: Cl. Knocked clear, but skimming along the surface, with its fate open: Cl. Once relaxed, the slab's remaining atoms are within 0.1 Å of their places, and no bond between them is broken or new. Its own record lists a doubt.", "r²SCAN": 6.1}, {"member": "point 1 of an evenly scattered sequence", "note": "In r²SCAN: The Ar is reflected, and keeps 4.40 eV (8.8% of its energy). Knocked off the top: H. Once relaxed, atoms of the slab that have moved by over 1 Å: 1 N (it began 0.1 Å beneath the host's top). The furthest move is 2.23 Å. Bonds between its remaining atoms that are broken: 1 Si–N. New ones: 2 Si–N and 1 N–N (1.61 to 1.92 Å). Its own record lists a doubt.", "r²SCAN": 8.8}]}, {"quantity": "the projectile's greatest depth beneath the host's highest atom, in Å", "methods_and_checks": ["Each value is from one trajectory of a neutral atom into a slab at rest, by Born–Oppenheimer dynamics in VASP in the functional that is named. It hasn't been checked against measurements."], "members": [{"member": "a point 0.1 Å from the highest Si atom", "note": "Its own record lists a doubt.", "r²SCAN": -0.63}, {"member": "point 1 of an evenly scattered sequence", "note": "Its own record lists a doubt.", "r²SCAN": 1.09}]}, {"quantity": "the greatest kinetic energy of any of the slab's atoms, in eV", "methods_and_checks": ["Each value is from one trajectory of a neutral atom into a slab at rest, by Born–Oppenheimer dynamics in VASP in the functional that is named. It hasn't been checked against measurements."], "members": [{"member": "a point 0.1 Å from the highest Si atom", "note": "Its own record lists a doubt.", "r²SCAN": 19.12}, {"member": "point 1 of an evenly scattered sequence", "note": "Its own record lists a doubt.", "r²SCAN": 12.28}]}, {"quantity": "the potential energy at the step with the greatest force on the projectile, in eV", "methods_and_checks": ["Single points in VASP on structures from one r²SCAN trajectory for each member, counted from the slab at rest and the projectile far away. All the methods share those structures, and what an impact leaves is partly chance, so their agreement doesn't make a jump between members a trend. No such energy has been checked against a measurement."], "members": [{"member": "a point 0.1 Å from the highest Si atom", "note": "Its own record lists a doubt.", "r²SCAN": 16.18, "r²SCAN+rVV10": 16.04, "PBEsol": 15.25, "RPBE": 16.24, "HSE06": 16.18}, {"member": "point 1 of an evenly scattered sequence", "note": "Its own record lists a doubt.", "r²SCAN": 18.33, "r²SCAN+rVV10": 18.11, "PBEsol": 17.19, "RPBE": 18.73}], "agreement": {"margin": 0.2, "all methods": {"on_each_member's_sign": {"agree": 2, "disagree": 0}, "on_each_pair's_order": {"agree": 1, "disagree": 0}}, "r²SCAN+rVV10 against r²SCAN": {"on_each_member's_sign": {"agree": 2, "disagree": 0}, "on_each_pair's_order": {"agree": 1, "disagree": 0}, "mean_difference": -0.18, "mean_absolute_difference_as_percent_of_the_mean_size": 1.0, "mean_absolute_difference_in_changes_between_members_as_percent_of_their_mean_size": 3.7}, "PBEsol against r²SCAN": {"on_each_member's_sign": {"agree": 2, "disagree": 0}, "on_each_pair's_order": {"agree": 1, "disagree": 0}, "mean_difference": -1.03, "mean_absolute_difference_as_percent_of_the_mean_size": 6.0, "mean_absolute_difference_in_changes_between_members_as_percent_of_their_mean_size": 9.8}, "RPBE against r²SCAN": {"on_each_member's_sign": {"agree": 2, "disagree": 0}, "on_each_pair's_order": {"agree": 1, "disagree": 0}, "mean_difference": 0.23, "mean_absolute_difference_as_percent_of_the_mean_size": 1.3, "mean_absolute_difference_in_changes_between_members_as_percent_of_their_mean_size": 15.8}}}]}